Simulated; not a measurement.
{"subject": "a clean grain boundary", "material": "TaN (WC type)", "boundary": "(33-61) twin boundary", "method": "Plane-wave PAW DFT in our DFT code, at 0 K, without vibrations or spin–orbit coupling, with r²SCAN from a ferromagnetic start, as it made the boundary magnetic. The cell is a periodic bicrystal of 96 atoms, with two equivalent boundaries about 12 Å apart. r²SCAN relaxed its atoms (to 0.01 eV/Å, from a shaken start in place of the program's test for saddles) and its third vector, with the other two held at r²SCAN's bulk lattice. The boundary's energy is the bicrystal's excess over the perfect crystal, on the same k-points in the plane. The work of separation is the energy to part one boundary into two faces in 2 times its repeat, so it has no plastic work and no larger reconstruction. The faces are as the cut leaves them, and may keep part of the boundary. They may also be rough, or rebuild within that repeat as they relax. r²SCAN relaxed the faces on a coarser mesh, and their energy is on one as fine as the bicrystal's. Wherever its k-points in the plane aren't the bicrystal's, the work counts from a further single point of the bicrystal on them. The values in PBEsol and RPBE are single points on r²SCAN's structures, scaled evenly to each method's own bulk volume. The bicrystal's mesh has 78 k-points, a Gaussian smearing of 0.15 eV is extrapolated to none, and the smooth cutoff's middle is 510 eV in r²SCAN, 480 eV in PBEsol and 480 eV in RPBE. The search for lower electronic states was on for these energies.", "search": "Potentials only proposed the structures. 3,146 trials, many with annealing, varied the grains' slide and the boundary's number of atoms, in repeats of up to 2 coincidence cells, at the crystal's own composition. Most ran on the learned potential NEP89, and the learned potential PET-MAD ranked the best. The first two searches, which were independent, ended on the same energy. r²SCAN relaxed 4 candidates, and this is the lowest that ended soundly, or the simplest within 0.003 J/m² plus 0.7% of it. The cut is the weakest that the potential found in 803 trials, in the boundary's own repeat and a larger one. It tried flat and wavy cuts, and others from annealing which side each atom goes to, on a fitted count of broken bonds.", "lab_check": "Our energies of conducting compounds' boundaries have no lab check, as we found no usable measurement.", "our_tests": "These are of samples from all our crystals. Of 62 boundaries searched again, about three times as long and from other seeds, 4 fell by 3 to 5% in energy and no other by over 1%. In 30, grains 1.7 times as thick changed the energy by 1.3% on average (at most 6.5%), and the excess volume by 0.03 Å (10% of its mean). Relaxing 13 again, with no symmetry and the program's own tolerances and test for saddles, left 12 within 0.5%, while one grain of the other transformed. On six, VASP's r²SCAN was within 3% of our DFT code's in the work of separation, and in the energy within 4%, or 0.003 J/m² for a twin of 0.02.", "doubts": ["Its work of separation is an upper bound, as a larger repeat or a further search may find a weaker cut.", "In r²SCAN and RPBE the bicrystal is spin-polarised."], "geometry": {"relation": "The upper grain is the lower one turned by 180° about the boundary's normal.", "disorientation_deg": 63, "lower_grain's_directions": {"x": "[1-100]", "y": "[1 1 -2 -18]"}, "r²SCAN_lattice_constants_A": [2.937, 2.937, 2.885], "in_series": ["twins by 180° on planes through [1-100], at 161° (twice the plane's angle to (0001))", "twins by 180° about the boundary's normal"]}, "boundary_energy_J_m2": {"r²SCAN": 2.875, "PBEsol": 2.935, "RPBE": 2.454}, "work_of_separation_J_m2": {"r²SCAN": 3.97, "PBEsol": 4.27, "RPBE": 3.01}, "agreement": "The methods agree on the sign of the boundary's energy, and span 17% of r²SCAN's value. The methods agree on the sign of the work of separation, and span 32% of r²SCAN's value.", "r²SCAN_plain_faces": {"about": "r²SCAN relaxed the perfect crystal's slab, 14 Å thick or more and in its smallest repeat, at the flat cut on this plane that the potential found weakest. Where the grains' planes differ, it's the mean of their two slabs. The work to those faces is the work of that cleaving less the boundary's energy.", "work_of_cleaving_the_perfect_crystal_J_m2": 6.83, "work_of_separation_to_those_faces_J_m2": 3.95}, "r²SCAN_form": {"about": "A bond joins unlike atoms within 2.78 Å, so any between like atoms go uncounted. An atom is disturbed if its nearest shells, of twelve or more atoms, lie, as a root mean square, over a tenth of the shortest bond from their places in either grain. A hole's radius is the distance from its middle to the nearest nucleus. Counts are for one boundary.", "excess_volume_A3_per_A2": 0.58, "repeat_in_coincidence_cells": 1, "repeat's_area_A2": 44.6, "the_boundary's_plane_is": "no mirror or glide plane", "disturbed_atoms_per_nm2": 58.2, "net_bonds_missing_per_nm2": 22.4, "bonds_cut_in_separation_per_nm2": 29.1, "shortest_distances_A": {"bicrystal": {"N–N": 2.52, "N–Ta": 1.96, "Ta–Ta": 2.69}, "bulk": {"N–N": 2.88, "N–Ta": 2.23, "Ta–Ta": 2.88}}, "roomiest_hole's_radius_A": {"bicrystal": 2.15, "bulk": 1.84}}, "r²SCAN_sites": {"about": "The 12 most disturbed of the boundary's unlike sites, and then the bulk's.", "columns": ["element", "height_over_the_boundary_A", "in_each_repeat", "bonds", "shortest_bond_A", "mean_bond_A", "voronoi_volume_A3", "bader_charge_e", "moment_muB"], "rows": [["Ta", 0.37, 1, 4, 1.96, 2.05, 13.4, 2.02, 0.03], ["N", 0.31, 1, 4, 1.96, 2.17, 14.4, -1.64, 0.05], ["Ta", -0.69, 1, 4, 2.03, 2.17, 13.6, 1.27, 0.03], ["N", -1.05, 1, 5, 2.09, 2.14, 10.5, -1.64, 0.0], ["N", 0.92, 1, 5, 2.03, 2.12, 10.2, -1.67, 0.0], ["Ta", 0.61, 1, 4, 2.13, 2.17, 12.6, 1.24, 0.01], ["N", 1.09, 1, 5, 2.16, 2.23, 12.5, -1.71, 0.02], ["Ta", -0.96, 1, 5, 2.1, 2.24, 13.7, 1.5, 0.01], ["Ta", -1.63, 1, 5, 2.15, 2.21, 12.0, 1.49, 0.16], ["Ta", 0.77, 1, 5, 2.16, 2.25, 13.6, 1.49, 0.02], ["N", -1.96, 1, 5, 2.15, 2.17, 11.8, -1.64, 0.01], ["N", -1.45, 1, 5, 1.98, 2.15, 11.2, -1.7, 0.02], ["Ta", "bulk", null, 6, 2.23, 2.23, 10.8, 1.66, 0.0], ["N", "bulk", null, 6, 2.23, 2.23, 10.8, -1.66, 0.0]]}, "r²SCAN_other_forms": [{"repeat_in_coincidence_cells": 1, "boundary_energy_J_m2": 2.898, "excess_volume_A3_per_A2": 0.56}, {"repeat_in_coincidence_cells": 2, "boundary_energy_J_m2": 2.977, "excess_volume_A3_per_A2": 0.47}], "r²SCAN_structure": {"about": "The relaxed bicrystal, in Cartesian Å. One boundary lies at z = 12.16, and the other at about 0.", "cell": [[5.086, 0.0, 0.0], [-2.543, 8.778, 0.0], [0.0, 0.0, 24.317]], "atoms": ["N 1.18 4.37 0.31", "Ta -0.44 5.48 0.37", "Ta 2.67 2.86 0.61", "Ta 0.08 8.63 0.77", "N 1.12 1.43 0.92", "N -1.60 7.15 1.09", "N 3.62 4.35 1.79", "Ta 0.22 3.03 1.95", "N 3.59 1.48 2.14", "Ta 0.18 0.09 2.30", "N 1.05 7.53 2.57", "Ta 2.69 6.02 2.78", "N 1.10 4.58 3.21", "Ta 2.75 3.20 3.40", "N 1.04 1.76 3.61", "Ta 2.75 0.33 3.77", "N -1.52 7.67 3.99", "Ta 0.20 6.27 4.23", "N 3.60 4.88 4.54", "Ta 0.22 3.44 4.81", "N 3.59 1.99 5.04", "Ta 0.19 0.58 5.25", "N 1.04 7.94 5.47", "Ta 2.74 6.52 5.70", "N 1.04 5.11 5.98", "Ta 2.75 3.68 6.25", "N 1.05 2.24 6.49", "Ta 2.74 0.83 6.71", "N -1.50 8.20 6.93", "Ta 0.19 6.77 7.15", "N -1.50 5.35 7.41", "Ta 0.21 3.92 7.69", "N 3.59 2.50 7.94", "Ta 0.20 1.08 8.18", "N 1.04 8.45 8.37", "Ta 2.74 7.01 8.59", "N 1.04 5.60 8.85", "Ta 2.77 4.19 9.14", "N 1.09 2.71 9.45", "Ta 2.75 1.33 9.67", "N -1.53 8.69 9.86", "Ta 0.17 7.25 10.04", "N -1.48 5.89 10.20", "Ta 0.20 4.46 10.53", "N 3.72 2.99 10.71", "N 3.62 0.09 11.11", "Ta 0.14 1.44 11.20", "Ta 2.65 7.35 11.47", "N 1.37 4.41 12.47", "Ta 2.99 3.30 12.53", "Ta -0.13 5.92 12.77", "Ta 2.46 0.15 12.93", "N 1.43 7.35 13.08", "N 4.15 1.63 13.25", "N -1.07 4.43 13.95", "Ta 2.32 5.74 14.11", "N -1.05 7.30 14.30", "Ta 2.37 8.69 14.45", "N 1.49 1.25 14.73", "Ta -0.15 2.76 14.93", "N 1.44 4.20 15.37", "Ta -0.21 5.58 15.56", "N 1.50 7.02 15.77", "Ta -0.20 8.45 15.93", "N 4.06 1.11 16.14", "Ta 2.34 2.50 16.39", "N -1.05 3.90 16.70", "Ta 2.33 5.34 16.97", "N -1.05 6.78 17.20", "Ta 2.35 8.19 17.41", "N 1.51 0.84 17.63", "Ta -0.19 2.26 17.86", "N 1.50 3.67 18.14", "Ta -0.20 5.10 18.41", "N 1.49 6.53 18.65", "Ta -0.20 7.94 18.87", "N 4.04 0.58 19.08", "Ta 2.35 2.01 19.31", "N 4.04 3.43 19.57", "Ta 2.33 4.86 19.84", "N -1.05 6.28 20.10", "Ta 2.34 7.69 20.34", "N 1.50 0.33 20.53", "Ta -0.19 1.76 20.75", "N 1.51 3.18 21.01", "Ta -0.22 4.59 21.30", "N 1.46 6.07 21.61", "Ta -0.20 7.45 21.82", "N 4.08 0.09 22.01", "Ta 2.38 1.52 22.19", "N 4.02 2.89 22.35", "Ta 2.34 4.32 22.69", "N -1.18 5.79 22.87", "N -1.08 8.69 23.27", "Ta 2.41 7.33 23.36", "Ta -0.11 1.43 23.63"]}, "notes_on_the_results": {"doubts": ["In r²SCAN, PBEsol and RPBE the cleaved cell is spin-polarised."]}, "run_times": ["search for the boundary's low forms, on the learned potential NEP89 (in LAMMPS) and the learned potential PET-MAD, 4 runs: 1,083 to 1,528 s each on 16 vCPUs (AMD EPYC).", "r²SCAN relaxation of the bulk, in our DFT code (2 atoms): 33 s on 16 vCPUs (AMD EPYC).", "r²SCAN relaxation of one form of the boundary, with single points of it and of the perfect crystal, in our DFT code, 3 runs (96 to 100 atoms): 782 to 2,818 s each on 16 vCPUs (AMD EPYC, Intel Xeon).", "r²SCAN relaxation of one form of the boundary, with single points of it and of the perfect crystal, in our DFT code (188 atoms): 3,462 s on 32 vCPUs (AMD EPYC 9755).", "r²SCAN single points of the bicrystal and the perfect crystal, in our DFT code, in which at least one calculation stopped for want of memory: 7,812 s on 16 vCPUs (Intel Xeon).", "r²SCAN single points of the bicrystal and the perfect crystal, in our DFT code (96 atoms): 8,554 s on 32 vCPUs (Intel Xeon).", "search for the weakest cut, on the learned potential PET-MAD, 3 runs (96 to 192 atoms): 116 to 178 s each on 16 vCPUs (AMD EPYC, Intel Xeon).", "r²SCAN relaxation and single point of the cleaved cell, in our DFT code, 2 runs (96 atoms): 12,079 to 16,775 s each on 32 vCPUs (Intel Xeon).", "r²SCAN relaxation of one form of the boundary, with single points of it and of the perfect crystal, in our DFT code, 4 runs (96 to 188 atoms): 64 to 165 s each on one H100.", "r²SCAN single points of the bicrystal and the perfect crystal, in our DFT code, 3 runs (96 to 188 atoms): 123 to 179 s each on one H100.", "r²SCAN relaxation and single point of the cleaved cell, in our DFT code, 4 runs (60 to 192 atoms): 232 to 1,327 s each on one H100.", "search for the weakest cut, by annealing on broken bonds and then on the learned potential PET-MAD, 2 runs (96 to 192 atoms): 295 to 670 s each on 16 vCPUs (Intel Xeon).", "r²SCAN single point of the bicrystal, on the k-points of its wider cleaved cell, in our DFT code (96 atoms): 117 s on one H100.", "PBEsol relaxation of the bulk, in our DFT code (2 atoms): 27 s on 16 vCPUs (AMD EPYC).", "PBEsol single points of the bicrystal and the perfect crystal, in our DFT code (96 atoms): 52 s on one H100.", "PBEsol single point of the cleaved cell, in our DFT code (192 atoms): 208 s on one H100.", "PBEsol single point of the bicrystal, on the k-points of its wider cleaved cell, in our DFT code (96 atoms): 53 s on one H100.", "RPBE relaxation of the bulk, in our DFT code (2 atoms): 26 s on 16 vCPUs (AMD EPYC).", "RPBE single points of the bicrystal and the perfect crystal, in our DFT code (96 atoms): 108 s on one H100.", "RPBE single point of the cleaved cell, in our DFT code (192 atoms): 287 s on one H100.", "RPBE single point of the bicrystal, on the k-points of its wider cleaved cell, in our DFT code (96 atoms): 77 s on one H100.", "search for the perfect crystal's weakest flat cut, on the learned potential PET-MAD (60 atoms): 30 s on 8 vCPUs (AMD EPYC)."]}